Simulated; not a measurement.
{"formula": "K2PbTeO6", "space_group": "R3", "property": "band gap", "method": {"name": "HSE06, without phonons or spin–orbit coupling, but for the values that name the coupling", "program": "dft", "known_error": "In our tests on 150 semiconductors to which it gave 1 to 4 eV, HSE06 missed the measured gap by 0.3 eV on average, and was up to about 1 eV too narrow in ionic ones."}, "notes": ["HSE06's band edges were sought on its k-mesh, at points where the ground state's bands lie at or near their edges, and where its own levels pointed to a narrower gap. So a place that symmetry doesn't fix is usually taken from those bands, and is only rough.", "The change that spin–orbit coupling makes to the gap is from HSE06 made self-consistent with it.", "Coordinates of k are in the reciprocal axes of the conventional cell."], "structure": {"cell": {"a": 5.579, "c": 18.052}, "sites": [["K", "3a", 0, 0, 0], ["K", "3a", 0, 0, 0.282], ["Pb", "3a", 0, 0, 0.4775], ["Te", "3a", 0, 0, 0.8014], ["O", "9b", 0.0711, 0.3735, 0.5344], ["O", "9b", 0.0793, 0.7227, 0.4072]], "relaxed_in": "r²SCAN", "starting_structure": "a guess, made by putting other elements into another crystal's structure, and relaxing or resizing it with learned potentials"}, "values": {"band_gap_eV": 3.11, "gap_type": "indirect", "valence_top_at": "near k = (0.3, 0.27, 0.58)", "conduction_bottom_at": "Γ", "least_direct_gap_eV": 3.21, "least_direct_gap_at": "Γ", "band_gap_with_spin_orbit_eV": 3.12, "least_direct_gap_with_spin_orbit_eV": 3.22}, "ground_state": {"method": "r²SCAN", "program": "dft", "energy_above_hull_meV_per_atom": 0, "band_gap_eV": 2.16, "band_gap_with_spin_orbit_eV": 2.17, "magnetic_order": "none"}, "run_times": {"this_property": ["HSE06 single point with band energies, 2 runs (10 atoms, bands at 1 k-point): 6 s (25 k-points) and 20 s (4×4×4 k-mesh) on 16 vCPUs.", "HSE06+SOC single point with band energies (10 atoms, 25 k-points, bands at 1 k-point): 40 s on 16 vCPUs (AMD EPYC).", "Together these used 18 vCPU-minutes."]}}